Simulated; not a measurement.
{"formula": "Ta2PtS5", "space_group": "Cmcm", "property": "Bader charges", "method": {"name": "r²SCAN+rVV10, with Bader's analysis of the density", "program": "our DFT code", "known_error": "In our tests on over 100 crystals, our DFT code's and VASP's mean charges of an element differed by 0.01 e in the median, and by about 0.3 e at most, in perchlorates, where our DFT code's match a calculation with all the electrons."}, "notes": ["Sites are numbered by element in the order of the structure's list, and are given only where an element's atoms differ by 0.05 e or more.", "A Bader charge is not an oxidation state: in a salt it's usually smaller, and in an alloy it also counts how the atoms share the space.", "Our own script averages the atoms' charges, and gives any maximum of the density on a bond between two like atoms of a non-metal or metalloid to those atoms.", "Electrons between the atoms, as in an electride, count as an atom's unless the density has a maximum there.", "The values leave out spin–orbit coupling."], "caution": "The crystal's structure or ground state is in some doubt; see the notes after the results.", "values": {"mean_charges_e": {"Pt": -0.28, "Ta": 2.08, "S": -0.78}, "charges_of_unlike_sites_e": {"S1": -0.59, "S2": -0.69, "S3": -0.95}, "mean_basin_volumes_Å3": {"Pt": 19.3, "Ta": 11.7, "S": 24.3}}, "structure": {"cell": {"a": 3.474, "b": 12.43, "c": 15.26}, "sites": [["Pt", "4c", 0, 0.182, 0.25], ["Ta", "8f", 0, 0.2865, 0.6081], ["S", "4c", 0, 0.8171, 0.25], ["S", "8f", 0, 0.0744, 0.1218], ["S", "8f", 0, 0.3414, 0.0528]], "relaxed_in": "r²SCAN+rVV10", "starting_structure": "a guess, made by putting other elements into another crystal's structure, and relaxing or resizing it with learned potentials"}, "ground_state": {"method": "r²SCAN+rVV10", "program": "our DFT code", "energy_above_hull_meV_per_atom": 104, "magnetic_order": "none"}, "notes_on_the_results": {"notes": ["The remaining notes are on the crystal's structure and ground state.", "The ground state's bands, in r²SCAN+rVV10, touch or overlap only slightly, and that functional can close a real gap."]}, "run_times": {"this_property": ["Our DFT code, r²SCAN+rVV10 single point with Bader charges (16 atoms, 324 k-points): 47 s on 16 vCPUs (Intel Xeon)."]}}